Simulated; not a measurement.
{"series": "Reactions with (CH3)2NNH2 in the gas: protolysis, by its H–CH3N(CH3)NH, at a precursor's Br", "what_changes": "the precursor, which may be a fragment of one or the product of its earlier exchanges, and may never have been made", "about": "These values are gathered from the members' own records, and the series may have further members that aren't given here. A pair of members is compared in the methods that have both. The methods disagree on it if two put it in opposite orders, each by more than any stated margin, and it's otherwise too close to tell if one is within that margin. Signs are counted likewise. A percentage is null where the mean size is within the margin. Agreement between methods doesn't show that they're right.", "quantities": [{"quantity": "the reaction's enthalpy at 298 K, in kJ/mol", "methods_and_checks": ["Single points in def2-TZVPD in PySCF, on ωB97X-D3(BJ) structures (or in a few cases ωB97X-V's) that the learned potential OrbMol-v2 proposed, with harmonic thermal terms. Each is one reaction of free molecules in the gas, which was listed by rule, and the pair may react faster in another way. Against measurements on small molecules, ωB97M-V missed three of our five marks. Its reaction enthalpies are off by 7 kJ/mol on average (8%) in 27 cases with no transition metal, which passed, and by 20 (24%) in 14 with one, which missed. Its 16 rates of abstraction are off threefold on average, which passed. Its 12 other rates are off twentyfold, and their changes between like cases by 106%, which missed. The worst are its only two of transition metals: Ti(NMe2)4 with NH3 is ten million times too slow, for no known reason, and Fe(CO)4 with H2, which changes spin, 20,000 times too fast. Its 20 activation energies are off by 7 kJ/mol (42%), which missed. In that order CCSD(T), which lacks that Ti case, is off by 6%, 16%, elevenfold, eightfold and 21%. Four more cases have no calculated rate. Nearly all the rates are of silanes and germanes, and none is of Mo, W, Ru, Rh or Ir, nor of an exchange between centres, a silylation, an addition to an oxo or a transfer of O."], "members": [{"member": "BBr3 + (CH3)2NNH2 → BBr2NHN(CH3)2 + HBr", "note": "Its own record has doubts.", "ωB97M-V": -75.5, "PW6B95-D3(BJ)": -70.9, "PBE0-D3(BJ)": -70.6, "r²SCAN-D4": -69.5}, {"member": "MoBr4 + (CH3)2NNH2 → Mo(CH3N(CH3)NH)Br3 + HBr (MoBr4 as a triplet) (Mo(CH3N(CH3)NH)Br3 as a triplet)", "note": "Its own record has doubts.", "ωB97M-V": -24.3, "PW6B95-D3(BJ)": -12.0, "PBE0-D3(BJ)": -13.9, "r²SCAN-D4": -9.3}, {"member": "MoO2Br2 + (CH3)2NNH2 → MoO2(CH3N(CH3)NH)Br + HBr", "ωB97M-V": -4.9, "PW6B95-D3(BJ)": 2.7, "PBE0-D3(BJ)": 1.1, "r²SCAN-D4": 3.7}, {"member": "NbBr5 + (CH3)2NNH2 → Nb(CH3N(CH3)NH)Br4 + HBr", "note": "Its own record has doubts.", "ωB97M-V": -49.8, "PW6B95-D3(BJ)": -34.1, "PBE0-D3(BJ)": -35.1, "r²SCAN-D4": -27.6}, {"member": "ScBr3 + (CH3)2NNH2 → Sc(CH3N(CH3)NH)Br2 + HBr", "note": "Its own record has doubts.", "ωB97M-V": 5.6, "PW6B95-D3(BJ)": 10.0, "PBE0-D3(BJ)": 10.9, "r²SCAN-D4": 10.9}, {"member": "SiBr4 + (CH3)2NNH2 → SiBr3NHN(CH3)2 + HBr", "note": "Its own record has doubts.", "ωB97M-V": -2.0, "PW6B95-D3(BJ)": 3.5, "PBE0-D3(BJ)": 3.7, "r²SCAN-D4": 1.7}, {"member": "TaBr5 + (CH3)2NNH2 → Ta(CH3N(CH3)NH)Br4 + HBr", "note": "Its own record has doubts.", "ωB97M-V": -41.8, "PW6B95-D3(BJ)": -29.0, "PBE0-D3(BJ)": -29.2, "r²SCAN-D4": -23.6}, {"member": "TiBr4 + (CH3)2NNH2 → Ti(CH3N(CH3)NH)Br3 + HBr", "ωB97M-V": -17.2, "PW6B95-D3(BJ)": -8.0, "PBE0-D3(BJ)": -8.1, "r²SCAN-D4": -2.6}, {"member": "WBr5 + (CH3)2NNH2 → W(CH3N(CH3)NH)Br4 + HBr", "note": "Its own record has doubts.", "ωB97M-V": -72.4, "PW6B95-D3(BJ)": -56.0, "PBE0-D3(BJ)": -57.5, "r²SCAN-D4": -49.2}], "agreement": {"margin": 4.0, "all methods": {"on_each_member's_sign": {"agree": 6, "disagree": 0, "too_close_to_tell": 3}, "on_each_pair's_order": {"agree": 32, "disagree": 0, "too_close_to_tell": 4}}, "PW6B95-D3(BJ) against ωB97M-V": {"on_each_member's_sign": {"agree": 7, "disagree": 0, "too_close_to_tell": 2}, "on_each_pair's_order": {"agree": 33, "disagree": 0, "too_close_to_tell": 3}, "mean_difference": 9.83, "mean_absolute_difference_as_percent_of_the_mean_size": 30.2, "mean_absolute_difference_in_changes_between_members_as_percent_of_their_mean_size": 15.5}, "PBE0-D3(BJ) against ωB97M-V": {"on_each_member's_sign": {"agree": 7, "disagree": 0, "too_close_to_tell": 2}, "on_each_pair's_order": {"agree": 34, "disagree": 0, "too_close_to_tell": 2}, "mean_difference": 9.29, "mean_absolute_difference_as_percent_of_the_mean_size": 28.5, "mean_absolute_difference_in_changes_between_members_as_percent_of_their_mean_size": 13.3}, "r²SCAN-D4 against ωB97M-V": {"on_each_member's_sign": {"agree": 6, "disagree": 0, "too_close_to_tell": 3}, "on_each_pair's_order": {"agree": 33, "disagree": 0, "too_close_to_tell": 3}, "mean_difference": 13.0, "mean_absolute_difference_as_percent_of_the_mean_size": 39.8, "mean_absolute_difference_in_changes_between_members_as_percent_of_their_mean_size": 24.5}}}, {"quantity": "the enthalpy of the fastest path's highest saddle over the free reactants at 298 K, in kJ/mol", "methods_and_checks": ["Single points in def2-TZVPD in PySCF, on ωB97X-D3(BJ) structures (or in a few cases ωB97X-V's) that the learned potential OrbMol-v2 proposed, with harmonic thermal terms. Each is one reaction of free molecules in the gas, which was listed by rule, and the pair may react faster in another way. Against measurements on small molecules, ωB97M-V missed three of our five marks. Its reaction enthalpies are off by 7 kJ/mol on average (8%) in 27 cases with no transition metal, which passed, and by 20 (24%) in 14 with one, which missed. Its 16 rates of abstraction are off threefold on average, which passed. Its 12 other rates are off twentyfold, and their changes between like cases by 106%, which missed. The worst are its only two of transition metals: Ti(NMe2)4 with NH3 is ten million times too slow, for no known reason, and Fe(CO)4 with H2, which changes spin, 20,000 times too fast. Its 20 activation energies are off by 7 kJ/mol (42%), which missed. In that order CCSD(T), which lacks that Ti case, is off by 6%, 16%, elevenfold, eightfold and 21%. Four more cases have no calculated rate. Nearly all the rates are of silanes and germanes, and none is of Mo, W, Ru, Rh or Ir, nor of an exchange between centres, a silylation, an addition to an oxo or a transfer of O."], "members": [{"member": "BBr3 + (CH3)2NNH2 → BBr2NHN(CH3)2 + HBr", "note": "Its own record has doubts.", "ωB97M-V": -10.9, "PW6B95-D3(BJ)": -5.7, "PBE0-D3(BJ)": -19.6, "r²SCAN-D4": -20.4}, {"member": "MoBr4 + (CH3)2NNH2 → Mo(CH3N(CH3)NH)Br3 + HBr (MoBr4 as a triplet) (Mo(CH3N(CH3)NH)Br3 as a triplet)", "note": "Its own record has doubts.", "ωB97M-V": -22.3, "PW6B95-D3(BJ)": -13.5, "PBE0-D3(BJ)": -18.7, "r²SCAN-D4": -10.8}, {"member": "MoO2Br2 + (CH3)2NNH2 → MoO2(CH3N(CH3)NH)Br + HBr", "ωB97M-V": 5.5, "PW6B95-D3(BJ)": 10.2, "PBE0-D3(BJ)": -1.9, "r²SCAN-D4": -1.6}, {"member": "NbBr5 + (CH3)2NNH2 → Nb(CH3N(CH3)NH)Br4 + HBr", "note": "Its own record has doubts.", "ωB97M-V": -18.8, "PW6B95-D3(BJ)": -16.5, "PBE0-D3(BJ)": -21.2, "r²SCAN-D4": -18.2}, {"member": "SiBr4 + (CH3)2NNH2 → SiBr3NHN(CH3)2 + HBr", "note": "Its own record has doubts.", "ωB97M-V": 47.3, "PW6B95-D3(BJ)": 50.6, "PBE0-D3(BJ)": 44.1, "r²SCAN-D4": 46.8}, {"member": "TaBr5 + (CH3)2NNH2 → Ta(CH3N(CH3)NH)Br4 + HBr", "note": "Its own record has doubts.", "ωB97M-V": -10.8, "PW6B95-D3(BJ)": -8.7, "PBE0-D3(BJ)": -12.5, "r²SCAN-D4": -9.9}, {"member": "TiBr4 + (CH3)2NNH2 → Ti(CH3N(CH3)NH)Br3 + HBr", "ωB97M-V": 1.9, "PW6B95-D3(BJ)": 4.0, "PBE0-D3(BJ)": -7.2, "r²SCAN-D4": -4.1}, {"member": "WBr5 + (CH3)2NNH2 → W(CH3N(CH3)NH)Br4 + HBr", "note": "Its own record has doubts.", "ωB97M-V": -34.9, "PW6B95-D3(BJ)": -28.5, "PBE0-D3(BJ)": -34.4, "r²SCAN-D4": -33.9}], "agreement": {"margin": 4.0, "all methods": {"on_each_member's_sign": {"agree": 6, "disagree": 0, "too_close_to_tell": 2}, "on_each_pair's_order": {"agree": 22, "disagree": 1, "too_close_to_tell": 5}}, "PW6B95-D3(BJ) against ωB97M-V": {"on_each_member's_sign": {"agree": 7, "disagree": 0, "too_close_to_tell": 1}, "on_each_pair's_order": {"agree": 25, "disagree": 0, "too_close_to_tell": 3}, "mean_difference": 4.36, "mean_absolute_difference_as_percent_of_the_mean_size": 22.9, "mean_absolute_difference_in_changes_between_members_as_percent_of_their_mean_size": 10.1}, "PBE0-D3(BJ) against ωB97M-V": {"on_each_member's_sign": {"agree": 6, "disagree": 0, "too_close_to_tell": 2}, "on_each_pair's_order": {"agree": 23, "disagree": 0, "too_close_to_tell": 5}, "mean_difference": -3.55, "mean_absolute_difference_as_percent_of_the_mean_size": 24.0, "mean_absolute_difference_in_changes_between_members_as_percent_of_their_mean_size": 19.7}, "r²SCAN-D4 against ωB97M-V": {"on_each_member's_sign": {"agree": 6, "disagree": 0, "too_close_to_tell": 2}, "on_each_pair's_order": {"agree": 22, "disagree": 1, "too_close_to_tell": 5}, "mean_difference": -1.14, "mean_absolute_difference_as_percent_of_the_mean_size": 24.3, "mean_absolute_difference_in_changes_between_members_as_percent_of_their_mean_size": 27.0}}}]}